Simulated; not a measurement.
{"property": "local vibrational modes of a defect", "host": "α-Al₂O₃", "formula": "Al2O3", "defect": "Y on a site of Al paired with an interstitial O", "symbol": "Y_Al–O_i", "charge": "0", "space_group_of_the_host": "R-3c", "series": ["Local modes of an interstitial O paired with another defect, in α-Al₂O₃", "Local modes of Y_Al–O_i in α-Al₂O₃, by charge", "Local modes of Y_Al–O_i(0) across hosts"], "method": "Every value is calculated by DFT, and not measured, in the plane-wave PAW program VASP 6.6.1, and is in the meta-GGA r²SCAN unless it's under another method's name. The cell has 80 sites, on the lattice of r²SCAN in our DFT code, with one mean-value k-point, a cutoff of 500 eV and the PAW files Al, O_GW_new and Y_sv. Each run began with a rough one in PBEsol. The form and spin that it starts from were the lowest at this charge in HSE06, in a search of many sites, shapes and spins in our DFT code, on an earlier build, in which this charge is stable for some Fermi levels. That leaves out states whose carrier spreads into the host's bands. Such a search misses a lower form in about 4% of cases. r²SCAN relaxed that start, and moved the light atom (O#1) by ±0.02 Å along three axes. The other force constants began as the perfect supercell's in r²SCAN, with guessed springs for new bonds. Those that a local mode needs were then calculated, by further moves along it, until at least 95% of it lay along calculated moves. That analysis is by our own code. To compare methods, the screened hybrid HSE06 and the GGAs PBEsol and RPBE were each set to relax the defect in that cell, and to move it there along the highest of those modes, up to three (only the highest of a degenerate set), allowing for a small change in their shape. All keep that one lattice. Each method's own would change its values. There is no dispersion term, spin–orbit coupling, temperature or zero-point expansion of the lattice.", "lab_check": "For modes of heavier atoms, r²SCAN passed a check against 45 measured lines in semiconductors, with none in an oxide. It found no mode for one. Its harmonic values of the rest were 2.0% off on average and 9% at worst, and its changes between defects in one host were 8% off, with the right sign in 269 of the 270 that were over 3%. HSE06 was about 2% off, and PBEsol and RPBE 3 to 4% too low. Over both H and heavier atoms, 45 isotope shifts were 4.6% off. Most of the measured lines were read in abstracts, reviews and tables, and no mode in a gap of the host's bands was among them.", "known_error": "In 95 defects in oxides, nitrides and other crystals with wide gaps, a cell of about twice this size changed local modes by 0.5% on average and 2.6% at most, but for one that relaxed otherwise. A 2×2×2 k-mesh changed those of about 120 defects by 0.2% on average and 3% at most. Harder PAW files at 950 eV changed 115 defects' modes by 0.5% on average and 7% at most. Moving every atom changed three defects' by at most 0.2%. A mode near a band's edge can count as local in one cell and not in another, and one can be missed if it's weakly localised, above all in a gap, or if it lies mostly on a displaced neighbour. Under 1,000 cm⁻¹ HSE06's values, which come from its forces, are now and then rough. ", "definitions": "A local mode here lies outside the perfect crystal's phonon bands (over 1% above their top, or in a gap and 2.5% clear of them), and has at least 30% of its kinetic energy on the light atoms and their neighbours. The defect's other atoms may have modes of their own, which are given apart, and only where they were calculated and lie over 2% above the bands. The point group is that of the atoms within about 3 Å of the defect, to 0.05 Å. Modes that it makes degenerate are given as one, at their mean, since the cell's shape and its k-points can split them, and can lower the point group too. Wavenumbers are harmonic unless they're called anharmonic, and are for each element's commonest isotope. Whether a mode shows in infrared absorption or Raman scattering isn't calculated. A light atom's force constants and own wavenumbers are with every other atom held, along its three principal axes, and aren't lines of a spectrum. Its quartiles are those of the wavenumbers among which its kinetic energy along that axis is shared once all atoms move. Inside the host's bands these are rough, since they rest mostly on the perfect crystal's force constants, and are no sharp lines. A small v is a vacancy.", "structure_in_r²SCAN": {"shape": "One Y lies 0.30 Å from a 6-fold site of Al, with 8 O at 2.06 to 3.07 Å. One O lies between the sites, with 1 O at 1.42 Å, 1 Al at 1.72 Å and 1 Y at 2.38 Å. Those two atoms are 2.38 Å apart. Of the host's other atoms, these have drawn apart: Al–O from 1.86 to 2.60 Å.", "point_group": "C1", "atoms_Å": {"O#1": "0.000 0.000 0.000", "O#2": "0.911 1.050 -0.291", "Al#3": "-0.116 -1.103 -1.320", "Y#4": "-2.293 0.563 0.257", "O#5": "-0.832 -2.130 -2.603"}, "largest_force_left_eV/Å": 0.005}, "electrons_in_r²SCAN": {"net_spin_μB": 0, "least_gap_within_one_spin_at_the_k_point_eV": 6.26, "energies_of_other_net_spins_above_it_unrelaxed_eV": {"2 μB": 5.33}}, "top_of_the_host's_phonon_bands_in_r²SCAN": "877 cm⁻¹, from the force constants of a perfect cell of 190 sites. Those lack the long-range field of the longest longitudinal optical waves, which may lie higher, or in a gap. Without that field a gap among the optical bands can also close, and a mode in it then isn't listed.", "local_modes": [{"r²SCAN_wavenumber_cm⁻¹": 1109, "degeneracy": 1, "lies": "26% above the host's phonon bands", "motion": "It mainly stretches O#2–O#1.", "shares_of_its_kinetic_energy": {"O#1": 0.54, "O#2": 0.41, "Al#3": 0.04}, "moves_for_a_longest_of_1": {"O#1": "-0.54 -0.83 -0.12", "O#2": "0.56 0.65 -0.14", "Al#3": "-0.02 0.10 0.18"}, "changes_of_bonds_with_those_moves": {"O#1–O#2": 1.81, "O#1–Al#3": -0.87, "O#1–Y#4": -0.32}, "direction_of_O#1's_move": "83° from the c axis", "isotopes_in_r²SCAN": [{"change": "¹⁸O in place of ¹⁶O at O#1", "wavenumber_cm⁻¹": 1075, "shift_cm⁻¹": -33.3}, {"change": "¹⁸O in place of ¹⁶O at O#2", "wavenumber_cm⁻¹": 1084, "shift_cm⁻¹": -24.5}], "by_method_cm⁻¹": {"r²SCAN": 1109, "HSE06": 1193, "PBEsol": 1074, "RPBE": 1064}, "methods'_range_as_%_of_their_mean": 11.6}, {"r²SCAN_wavenumber_cm⁻¹": 909, "degeneracy": 1, "lies": "4% above the host's phonon bands, but so near them that the longest longitudinal optical waves, which the cell lacks, may reach it", "motion": "It mainly stretches Al#3–O#1.", "shares_of_its_kinetic_energy": {"Al#3": 0.24, "O#1": 0.16, "O#5": 0.12, "O#2": 0.05}, "moves_for_a_longest_of_1": {"O#1": "-0.37 0.25 0.90", "O#2": "0.31 0.47 -0.05", "Al#3": "-0.14 -0.57 -0.76", "O#5": "0.08 0.60 0.63"}, "changes_of_bonds_with_those_moves": {"O#1–O#2": 0.79, "O#1–Al#3": 1.77, "O#1–Y#4": -0.51}, "isotopes_in_r²SCAN": [{"change": "¹⁸O in place of ¹⁶O at O#1", "wavenumber_cm⁻¹": 902, "shift_cm⁻¹": -6.7}], "by_method_cm⁻¹": {"r²SCAN": 909, "HSE06": 909, "PBEsol": 889, "RPBE": 894}, "methods'_range_as_%_of_their_mean": 2.3}], "light_atoms_in_r²SCAN": [{"atom": "O#1", "neighbours_Å": {"O#2": 1.421, "Al#3": 1.724, "Y#4": 2.375}, "principal_axes": [{"axis": "0.46 0.85 0.27", "force_constant_eV/Å²": 44.8, "own_wavenumber_cm⁻¹": 873, "quartiles_cm⁻¹": [420, 1110, 1110]}, {"axis": "0.52 -0.02 -0.85", "force_constant_eV/Å²": 24.4, "own_wavenumber_cm⁻¹": 644, "quartiles_cm⁻¹": [350, 610, 830]}, {"axis": "0.72 -0.53 0.45", "force_constant_eV/Å²": 8.85, "own_wavenumber_cm⁻¹": 388, "quartiles_cm⁻¹": [310, 350, 410]}]}], "bonds_by_method_Å": {"O#1–O#2": {"r²SCAN": 1.421, "HSE06": 1.393, "PBEsol": 1.421, "RPBE": 1.432}}, "host_crystal": {"primitive_cell_Å": ["-4.7596 0.0000 0.0000", "2.3798 -4.1219 0.0000", "-2.3798 1.3740 4.3321"], "supercell_matrices": {"80 sites": [[-2, -2, 0], [-2, 0, 0], [0, 0, -2]]}}, "run_times": ["r²SCAN relaxation, force constants and local modes, in VASP, in the small cell (81 atoms): 2,505 s on 16 vCPUs (Intel Xeon).", "HSE06 relaxation and displacements, in VASP, in the small cell (81 atoms): 1,626 s on 16 vCPUs (AMD EPYC).", "PBEsol relaxation and displacements, in VASP, in the small cell (81 atoms): 317 s on 16 vCPUs (AMD EPYC).", "RPBE relaxation and displacements, in VASP, in the small cell (81 atoms): 316 s on 16 vCPUs (AMD EPYC).", "r²SCAN single point at another spin, in VASP, in the small cell (81 atoms): 92 s on 16 vCPUs (AMD EPYC)."]}